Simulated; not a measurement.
{"series": "Thermal ALD on γ-TiAl(110) with Al(N(CH3)2)3 and then H2", "what_changes": "the metal's precursor", "about": "These values are gathered from the members' own records, and the series may have further members that aren't given here. A pair of members is compared in the methods that have both. The methods disagree on it if two put it in opposite orders, each by more than any stated margin, and it's otherwise too close to tell if one is within that margin. Signs are counted likewise. A percentage is null where the mean size is within the margin. Agreement between methods doesn't show that they're right.", "quantities": [{"quantity": "the lowest temperature at which the precursor by itself goes on depositing its metal, or a carbide, nitride, oxide or phosphide of it, in K", "methods_and_checks": ["Our own mean-field simulations of thermal ALD on one face of the film, every 25 °C from 50 to 650 °C, with rate constants from plane-wave DFT: rev-vdW-DF2's structures and vibrations, and each functional's single points. Doses are 10 Pa of the precursor for 2 s and 100 Pa of each co-reactant for 10 s. optB88-vdW is close kin to rev-vdW-DF2, and RPBE has no dispersion, which can give a molecule a false barrier to landing. The model has only the film's own surface and buries free carbon only where a quantity says so, so it can miss the decomposition that ends a real window. It assumes that by-products never return, so that an uphill cycle can run, that a dose of Si or B limits itself, and that just one layer of a compound film can react in a cycle, and mixes freely. It also assumes that H and a co-reactant's own species don't crowd the precursor's, though in DFT's layers they do. Many windows rest on that, so a note gives rev-vdW-DF2's value with shared crowding where it differs. Each cycle has its own list of steps, whose choice can change a carbon-bearing precursor's growth hundreds of times, and decide whether there is any. A full layer can jam, since a step's products need their whole size in it, which can give a false lack of growth. Growth can be very sensitive to those sizes: making one residue 7% smaller cut one cycle's a hundredfold, and giving fragments that differ only in H their own sizes, in place of one, moved some onsets by over 200 K, in several functionals alike. Growth counts as the film's where it's near its composition, the precursor doesn't go on depositing with its residues, and no one foreign solid stays favoured, with over one atom a nm² of its foreign elements on the face, through all the doses (in unlimited growth, the precursor's) of the last cycle, or of most of the last ones where they swing. One usually is after some dose, so a real film may be impure. Growth doesn't count as self-limited where a longer dose of the precursor, or of a co-reactant with Al or Zn, was found to raise the deposit steeply, to several layers. All four functionals put every checked deposition from a halide, a carbonyl or RuO4 too far uphill, by about half of its enthalpy's mean size, so a lack of growth, or etching, may be false even where they agree. This model missed our pass mark against published processes (70% of each outcome right, and temperatures within 50 K, better than guessing their median and 75% in order). So did an earlier version, whose cases guided its changes. It ran at its own doses, on flat faces, and is fitted to no case, but wasn't built blind to any. Growth counted, self-limited or not, at any temperature that the paper tried, unless one foreign solid stayed favoured. The figures are rev-vdW-DF2's. Its new cases are too few for a pass. Of 6 processes that grew the metal, it grew it in 3, but all of those are just old cases with one more dose. In 6 that grew an oxide or a nitride, it grew no metal, but nothing else either. For 7 precursors, its temperatures of decomposition were a mean 219 K from the published ones (42% of the absolute temperature; +162 K with its sign), or 120 K (23%; +40 K) if their carbon can become graphite, against 85 K for guessing their median. Many of the published ones are only upper bounds, and one is disputed. On the old cases, which are no test of the changes, it grew the metal in 19 of the 24 that did (RPBE in 4, and rev-vdW-DF2 in 2 if every adsorbate crowds every other), and wrongly in 3 of the 11 that didn't. It was off by 78 K (16%; +58 K) in 18 lowest reported temperatures of growth, against 47 K for guessing, and by 267 K (50%; +255 K) in 8 of decomposition, or 126 K (24%; +37 K) with graphite, against 86 K. Temperatures outside 50 to 650 °C count as those ends, and without graphite 9 of the 15 precursors didn't decompose below 650 °C. Most of the processes that grew the metal burn the ligands of Ru, Rh or Ir, and none confirms the model's growth from a chloride, or of a silicide or an aluminide. The model also missed our pass mark on published processes for Co, Cu, Ni, Pt, W and four nitrides, with no silicide or aluminide among them. They were listed beforehand, but the model was then changed after runs on closely related cycles, and a few weren't calculated. In rev-vdW-DF2 it grew the metal in 13 of 15 that did (7 if every adsorbate crowds every other, and 4 in RPBE), though two of those were only a Cu precursor's own decomposition. The count stayed at 13 until more of nitrogen's steps were added, which made it 14, but that came after these results had been seen, so the gain is no test. It grew the metal in just 2 of 12 more that had been set aside as poorer tests. It grew a conducting nitride in 2 of 10 that did, and only from 450 °C. Of 28 that gave an oxide, another nitride or nothing, it wrongly grew the conductor in 11 (4 with that crowding), and nothing in 14. With O₂ or O₃ as the only co-reactant, all 12 processes of Co, Cu, Ni and W really gave oxides, but it gave the metal in 7. It was off by a mean 122 K (23% of the absolute temperature; +89 K with its sign) in 11 lowest reported temperatures of growth, most of all on the nitrides, against 79 K for guessing their median. In 11 temperatures of decomposition, many only bounds and none on Cu or Ni, it was off by 264 K (51%; +264 K), or 135 K (26%; +84 K) with graphite, against 66 K. Those figures count as 650 °C the 2 that didn't grow below that, and the 7 that didn't decompose (1 with graphite)."], "members": [{"member": "Ti(C6H6)2", "note": "No temperature can be given in rev-vdW-DF2, r²SCAN+rVV10, optB88-vdW and RPBE. The precursor's carbon has no sink in the model's main runs, so any that stays shuts the face, and limits the growth by assumption. A lack of deposition by the precursor alone, or a window's upper end, is therefore no sign that it's stable. In the other limit, if its carbon can also become graphite with no barrier, which may be too easy, the precursor alone first goes on depositing at 325 °C in rev-vdW-DF2. Only bare C atoms and chains become graphite, so any other fragments can jam the face, and delay that by over 100 K. Near or below the simulated amounts of C*, DFT's layers rebuild the face or react, so their saturation is unsure, and a real face may go on reacting."}, {"member": "Ti(CH3)Cl3", "note": "No temperature can be given in rev-vdW-DF2 and optB88-vdW. With shared crowding, 523 K. Any metal from the precursor by itself grows at this compound face's rates, though it would soon cover the face, so such growth may be false. The precursor's carbon has no sink in the model's main runs, so any that stays shuts the face, and limits the growth by assumption. A lack of deposition by the precursor alone, or a window's upper end, is therefore no sign that it's stable. In the other limit, if its carbon can also become graphite with no barrier, which may be too easy, the precursor alone first goes on depositing at 175 °C in rev-vdW-DF2. Only bare C atoms and chains become graphite, so any other fragments can jam the face, and delay that by over 100 K. TiCl3 leaves as fast as its vapour pressure in the model allows at 200 °C in r²SCAN+rVV10. That rate is an upper bound, and the pressure can be several powers of ten off, so any etching, onset or end of growth there is unsure. Near or below the simulated amounts of C*, DFT's layers rebuild the face or react, so their saturation is unsure, and a real face may go on reacting."}, {"member": "Ti(CH3CH(CH3)O)4", "note": "No temperature can be given in rev-vdW-DF2, r²SCAN+rVV10, optB88-vdW and RPBE. The precursor's carbon has no sink in the model's main runs, so any that stays shuts the face, and limits the growth by assumption. A lack of deposition by the precursor alone, or a window's upper end, is therefore no sign that it's stable. In the other limit, if its carbon can also become graphite with no barrier, which may be too easy, the precursor alone still stops up to 650 °C in rev-vdW-DF2. Other residues, or fragments that don't reach bare C, can still shut the face, so that is no sign of stability either. Near or below the simulated amounts of C* and O*, DFT's layers rebuild the face or react, so their saturation is unsure, and a real face may go on reacting."}, {"member": "Ti(N(CH3)2)2Cl2", "note": "No temperature can be given in r²SCAN+rVV10 and RPBE. With shared crowding, 648 K. Any metal from the precursor by itself grows at this compound face's rates, though it would soon cover the face, so such growth may be false. The precursor's carbon has no sink in the model's main runs, so any that stays shuts the face, and limits the growth by assumption. A lack of deposition by the precursor alone, or a window's upper end, is therefore no sign that it's stable. In the other limit, if its carbon can also become graphite with no barrier, which may be too easy, the precursor alone first goes on depositing at 400 °C in rev-vdW-DF2. Only bare C atoms and chains become graphite, so any other fragments can jam the face, and delay that by over 100 K. Near or below the simulated amounts of C* and N*, DFT's layers rebuild the face or react, so their saturation is unsure, and a real face may go on reacting.", "rev-vdW-DF2": 873.0, "optB88-vdW": 773.0}, {"member": "Ti(N(CH3)2)3Cp", "note": "No temperature can be given in rev-vdW-DF2, r²SCAN+rVV10, optB88-vdW and RPBE. The precursor's carbon has no sink in the model's main runs, so any that stays shuts the face, and limits the growth by assumption. A lack of deposition by the precursor alone, or a window's upper end, is therefore no sign that it's stable. In the other limit, if its carbon can also become graphite with no barrier, which may be too easy, the precursor alone still stops up to 650 °C in rev-vdW-DF2. Other residues, or fragments that don't reach bare C, can still shut the face, so that is no sign of stability either. Near or below the simulated amounts of C* and N*, DFT's layers rebuild the face or react, so their saturation is unsure, and a real face may go on reacting."}, {"member": "Ti(N(CH3)2)4", "note": "No temperature can be given in rev-vdW-DF2, r²SCAN+rVV10, optB88-vdW and RPBE. The precursor's carbon has no sink in the model's main runs, so any that stays shuts the face, and limits the growth by assumption. A lack of deposition by the precursor alone, or a window's upper end, is therefore no sign that it's stable. In the other limit, if its carbon can also become graphite with no barrier, which may be too easy, the precursor alone still stops up to 650 °C in rev-vdW-DF2. Other residues, or fragments that don't reach bare C, can still shut the face, so that is no sign of stability either. Near or below the simulated amounts of C* and N*, DFT's layers rebuild the face or react, so their saturation is unsure, and a real face may go on reacting."}, {"member": "TiBr4", "note": "None up to 923 K in rev-vdW-DF2, r²SCAN+rVV10, optB88-vdW and RPBE. TiBr3 leaves as fast as its vapour pressure in the model allows at 200 °C in r²SCAN+rVV10; 200 to 225 °C in optB88-vdW. That rate is an upper bound, and the pressure can be several powers of ten off, so any etching, onset or end of growth there is unsure."}, {"member": "TiCl4", "note": "None up to 923 K in rev-vdW-DF2, r²SCAN+rVV10, optB88-vdW and RPBE. TiCl3 leaves as fast as its vapour pressure in the model allows at 175 to 200 °C in rev-vdW-DF2; 200 °C in r²SCAN+rVV10; 225 °C in optB88-vdW. That rate is an upper bound, and the pressure can be several powers of ten off, so any etching, onset or end of growth there is unsure. Near or below the simulated amounts of Cl*, DFT's layers rebuild the face or react, so their saturation is unsure, and a real face may go on reacting."}, {"member": "TiCpCl3", "note": "No temperature can be given in rev-vdW-DF2, r²SCAN+rVV10, optB88-vdW and RPBE. The precursor's carbon has no sink in the model's main runs, so any that stays shuts the face, and limits the growth by assumption. A lack of deposition by the precursor alone, or a window's upper end, is therefore no sign that it's stable. In the other limit, if its carbon can also become graphite with no barrier, which may be too easy, the precursor alone first goes on depositing at 425 °C in rev-vdW-DF2. Only bare C atoms and chains become graphite, so any other fragments can jam the face, and delay that by over 100 K. Near or below the simulated amounts of C*, DFT's layers rebuild the face or react, so their saturation is unsure, and a real face may go on reacting."}, {"member": "TiF4", "note": "None up to 923 K in rev-vdW-DF2, r²SCAN+rVV10, optB88-vdW and RPBE. AlF or AlF3 or TiF3 leaves as fast as its vapour pressure in the model allows at 275 to 300 and 375 °C in rev-vdW-DF2; 375 to 450 and 500 °C in r²SCAN+rVV10; 325 to 350 °C in optB88-vdW. That rate is an upper bound, and the pressure can be several powers of ten off, so any etching, onset or end of growth there is unsure."}, {"member": "TiI4", "note": "None up to 923 K in rev-vdW-DF2, r²SCAN+rVV10, optB88-vdW and RPBE. TiI3 (which is assumed to be as volatile as TiBr3) leaves as fast as its vapour pressure in the model allows at 200 to 225 °C in r²SCAN+rVV10; 200 to 225 °C in optB88-vdW. That rate is an upper bound, and the pressure can be several powers of ten off, so any etching, onset or end of growth there is unsure."}]}, {"quantity": "the lowest temperature at which one dose of the precursor by itself leaves a C atom a nm² in broken ligands, in K", "methods_and_checks": ["Our own mean-field simulations of thermal ALD on one face of the film, every 25 °C from 50 to 650 °C, with rate constants from plane-wave DFT: rev-vdW-DF2's structures and vibrations, and each functional's single points. Doses are 10 Pa of the precursor for 2 s and 100 Pa of each co-reactant for 10 s. optB88-vdW is close kin to rev-vdW-DF2, and RPBE has no dispersion, which can give a molecule a false barrier to landing. The model has only the film's own surface and buries free carbon only where a quantity says so, so it can miss the decomposition that ends a real window. It assumes that by-products never return, so that an uphill cycle can run, that a dose of Si or B limits itself, and that just one layer of a compound film can react in a cycle, and mixes freely. It also assumes that H and a co-reactant's own species don't crowd the precursor's, though in DFT's layers they do. Many windows rest on that, so a note gives rev-vdW-DF2's value with shared crowding where it differs. Each cycle has its own list of steps, whose choice can change a carbon-bearing precursor's growth hundreds of times, and decide whether there is any. A full layer can jam, since a step's products need their whole size in it, which can give a false lack of growth. Growth can be very sensitive to those sizes: making one residue 7% smaller cut one cycle's a hundredfold, and giving fragments that differ only in H their own sizes, in place of one, moved some onsets by over 200 K, in several functionals alike. Growth counts as the film's where it's near its composition, the precursor doesn't go on depositing with its residues, and no one foreign solid stays favoured, with over one atom a nm² of its foreign elements on the face, through all the doses (in unlimited growth, the precursor's) of the last cycle, or of most of the last ones where they swing. One usually is after some dose, so a real film may be impure. Growth doesn't count as self-limited where a longer dose of the precursor, or of a co-reactant with Al or Zn, was found to raise the deposit steeply, to several layers. All four functionals put every checked deposition from a halide, a carbonyl or RuO4 too far uphill, by about half of its enthalpy's mean size, so a lack of growth, or etching, may be false even where they agree. This model missed our pass mark against published processes (70% of each outcome right, and temperatures within 50 K, better than guessing their median and 75% in order). So did an earlier version, whose cases guided its changes. It ran at its own doses, on flat faces, and is fitted to no case, but wasn't built blind to any. Growth counted, self-limited or not, at any temperature that the paper tried, unless one foreign solid stayed favoured. The figures are rev-vdW-DF2's. Its new cases are too few for a pass. Of 6 processes that grew the metal, it grew it in 3, but all of those are just old cases with one more dose. In 6 that grew an oxide or a nitride, it grew no metal, but nothing else either. For 7 precursors, its temperatures of decomposition were a mean 219 K from the published ones (42% of the absolute temperature; +162 K with its sign), or 120 K (23%; +40 K) if their carbon can become graphite, against 85 K for guessing their median. Many of the published ones are only upper bounds, and one is disputed. On the old cases, which are no test of the changes, it grew the metal in 19 of the 24 that did (RPBE in 4, and rev-vdW-DF2 in 2 if every adsorbate crowds every other), and wrongly in 3 of the 11 that didn't. It was off by 78 K (16%; +58 K) in 18 lowest reported temperatures of growth, against 47 K for guessing, and by 267 K (50%; +255 K) in 8 of decomposition, or 126 K (24%; +37 K) with graphite, against 86 K. Temperatures outside 50 to 650 °C count as those ends, and without graphite 9 of the 15 precursors didn't decompose below 650 °C. Most of the processes that grew the metal burn the ligands of Ru, Rh or Ir, and none confirms the model's growth from a chloride, or of a silicide or an aluminide. The model also missed our pass mark on published processes for Co, Cu, Ni, Pt, W and four nitrides, with no silicide or aluminide among them. They were listed beforehand, but the model was then changed after runs on closely related cycles, and a few weren't calculated. In rev-vdW-DF2 it grew the metal in 13 of 15 that did (7 if every adsorbate crowds every other, and 4 in RPBE), though two of those were only a Cu precursor's own decomposition. The count stayed at 13 until more of nitrogen's steps were added, which made it 14, but that came after these results had been seen, so the gain is no test. It grew the metal in just 2 of 12 more that had been set aside as poorer tests. It grew a conducting nitride in 2 of 10 that did, and only from 450 °C. Of 28 that gave an oxide, another nitride or nothing, it wrongly grew the conductor in 11 (4 with that crowding), and nothing in 14. With O₂ or O₃ as the only co-reactant, all 12 processes of Co, Cu, Ni and W really gave oxides, but it gave the metal in 7. It was off by a mean 122 K (23% of the absolute temperature; +89 K with its sign) in 11 lowest reported temperatures of growth, most of all on the nitrides, against 79 K for guessing their median. In 11 temperatures of decomposition, many only bounds and none on Cu or Ni, it was off by 264 K (51%; +264 K), or 135 K (26%; +84 K) with graphite, against 66 K. Those figures count as 650 °C the 2 that didn't grow below that, and the 7 that didn't decompose (1 with graphite)."], "members": [{"member": "Ti(C6H6)2", "note": "None up to 923 K in RPBE. Perhaps lower in rev-vdW-DF2, r²SCAN+rVV10 and optB88-vdW. The precursor's carbon has no sink in the model's main runs, so any that stays shuts the face, and limits the growth by assumption. A lack of deposition by the precursor alone, or a window's upper end, is therefore no sign that it's stable. In the other limit, if its carbon can also become graphite with no barrier, which may be too easy, the precursor alone first goes on depositing at 325 °C in rev-vdW-DF2. Only bare C atoms and chains become graphite, so any other fragments can jam the face, and delay that by over 100 K. Near or below the simulated amounts of C*, DFT's layers rebuild the face or react, so their saturation is unsure, and a real face may go on reacting.", "rev-vdW-DF2": 323.0, "r²SCAN+rVV10": 323.0, "optB88-vdW": 323.0}, {"member": "Ti(CH3)Cl3", "note": "Any metal from the precursor by itself grows at this compound face's rates, though it would soon cover the face, so such growth may be false. The precursor's carbon has no sink in the model's main runs, so any that stays shuts the face, and limits the growth by assumption. A lack of deposition by the precursor alone, or a window's upper end, is therefore no sign that it's stable. In the other limit, if its carbon can also become graphite with no barrier, which may be too easy, the precursor alone first goes on depositing at 175 °C in rev-vdW-DF2. Only bare C atoms and chains become graphite, so any other fragments can jam the face, and delay that by over 100 K. TiCl3 leaves as fast as its vapour pressure in the model allows at 200 °C in r²SCAN+rVV10. That rate is an upper bound, and the pressure can be several powers of ten off, so any etching, onset or end of growth there is unsure. Near or below the simulated amounts of C*, DFT's layers rebuild the face or react, so their saturation is unsure, and a real face may go on reacting."}, {"member": "Ti(CH3CH(CH3)O)4", "note": "None up to 923 K in RPBE. With shared crowding, 348 K. The precursor's carbon has no sink in the model's main runs, so any that stays shuts the face, and limits the growth by assumption. A lack of deposition by the precursor alone, or a window's upper end, is therefore no sign that it's stable. In the other limit, if its carbon can also become graphite with no barrier, which may be too easy, the precursor alone still stops up to 650 °C in rev-vdW-DF2. Other residues, or fragments that don't reach bare C, can still shut the face, so that is no sign of stability either. Near or below the simulated amounts of C* and O*, DFT's layers rebuild the face or react, so their saturation is unsure, and a real face may go on reacting.", "rev-vdW-DF2": 498.0, "r²SCAN+rVV10": 573.0, "optB88-vdW": 523.0}, {"member": "Ti(N(CH3)2)2Cl2", "note": "None up to 923 K in RPBE. Perhaps lower in rev-vdW-DF2, r²SCAN+rVV10 and optB88-vdW. Any metal from the precursor by itself grows at this compound face's rates, though it would soon cover the face, so such growth may be false. The precursor's carbon has no sink in the model's main runs, so any that stays shuts the face, and limits the growth by assumption. A lack of deposition by the precursor alone, or a window's upper end, is therefore no sign that it's stable. In the other limit, if its carbon can also become graphite with no barrier, which may be too easy, the precursor alone first goes on depositing at 400 °C in rev-vdW-DF2. Only bare C atoms and chains become graphite, so any other fragments can jam the face, and delay that by over 100 K. Near or below the simulated amounts of C* and N*, DFT's layers rebuild the face or react, so their saturation is unsure, and a real face may go on reacting.", "rev-vdW-DF2": 323.0, "r²SCAN+rVV10": 323.0, "optB88-vdW": 323.0}, {"member": "Ti(N(CH3)2)3Cp", "note": "None up to 923 K in RPBE. Perhaps lower in rev-vdW-DF2 and r²SCAN+rVV10. With shared crowding, 348 K. The precursor's carbon has no sink in the model's main runs, so any that stays shuts the face, and limits the growth by assumption. A lack of deposition by the precursor alone, or a window's upper end, is therefore no sign that it's stable. In the other limit, if its carbon can also become graphite with no barrier, which may be too easy, the precursor alone still stops up to 650 °C in rev-vdW-DF2. Other residues, or fragments that don't reach bare C, can still shut the face, so that is no sign of stability either. Near or below the simulated amounts of C* and N*, DFT's layers rebuild the face or react, so their saturation is unsure, and a real face may go on reacting.", "rev-vdW-DF2": 323.0, "r²SCAN+rVV10": 323.0, "optB88-vdW": 348.0}, {"member": "Ti(N(CH3)2)4", "note": "None up to 923 K in RPBE. The precursor's carbon has no sink in the model's main runs, so any that stays shuts the face, and limits the growth by assumption. A lack of deposition by the precursor alone, or a window's upper end, is therefore no sign that it's stable. In the other limit, if its carbon can also become graphite with no barrier, which may be too easy, the precursor alone still stops up to 650 °C in rev-vdW-DF2. Other residues, or fragments that don't reach bare C, can still shut the face, so that is no sign of stability either. Near or below the simulated amounts of C* and N*, DFT's layers rebuild the face or react, so their saturation is unsure, and a real face may go on reacting."}, {"member": "TiCpCl3", "note": "None up to 923 K in RPBE. With shared crowding, 698 K. The precursor's carbon has no sink in the model's main runs, so any that stays shuts the face, and limits the growth by assumption. A lack of deposition by the precursor alone, or a window's upper end, is therefore no sign that it's stable. In the other limit, if its carbon can also become graphite with no barrier, which may be too easy, the precursor alone first goes on depositing at 425 °C in rev-vdW-DF2. Only bare C atoms and chains become graphite, so any other fragments can jam the face, and delay that by over 100 K. Near or below the simulated amounts of C*, DFT's layers rebuild the face or react, so their saturation is unsure, and a real face may go on reacting.", "rev-vdW-DF2": 548.0, "r²SCAN+rVV10": 573.0, "optB88-vdW": 573.0}]}, {"quantity": "the lowest temperature at which the precursor by itself goes on depositing if its carbon can also become graphite with no barrier, in K", "methods_and_checks": ["Our own mean-field simulations of thermal ALD on one face of the film, every 25 °C from 50 to 650 °C, with rate constants from plane-wave DFT: rev-vdW-DF2's structures and vibrations, and each functional's single points. Doses are 10 Pa of the precursor for 2 s and 100 Pa of each co-reactant for 10 s. optB88-vdW is close kin to rev-vdW-DF2, and RPBE has no dispersion, which can give a molecule a false barrier to landing. The model has only the film's own surface and buries free carbon only where a quantity says so, so it can miss the decomposition that ends a real window. It assumes that by-products never return, so that an uphill cycle can run, that a dose of Si or B limits itself, and that just one layer of a compound film can react in a cycle, and mixes freely. It also assumes that H and a co-reactant's own species don't crowd the precursor's, though in DFT's layers they do. Many windows rest on that, so a note gives rev-vdW-DF2's value with shared crowding where it differs. Each cycle has its own list of steps, whose choice can change a carbon-bearing precursor's growth hundreds of times, and decide whether there is any. A full layer can jam, since a step's products need their whole size in it, which can give a false lack of growth. Growth can be very sensitive to those sizes: making one residue 7% smaller cut one cycle's a hundredfold, and giving fragments that differ only in H their own sizes, in place of one, moved some onsets by over 200 K, in several functionals alike. Growth counts as the film's where it's near its composition, the precursor doesn't go on depositing with its residues, and no one foreign solid stays favoured, with over one atom a nm² of its foreign elements on the face, through all the doses (in unlimited growth, the precursor's) of the last cycle, or of most of the last ones where they swing. One usually is after some dose, so a real film may be impure. Growth doesn't count as self-limited where a longer dose of the precursor, or of a co-reactant with Al or Zn, was found to raise the deposit steeply, to several layers. All four functionals put every checked deposition from a halide, a carbonyl or RuO4 too far uphill, by about half of its enthalpy's mean size, so a lack of growth, or etching, may be false even where they agree. This model missed our pass mark against published processes (70% of each outcome right, and temperatures within 50 K, better than guessing their median and 75% in order). So did an earlier version, whose cases guided its changes. It ran at its own doses, on flat faces, and is fitted to no case, but wasn't built blind to any. Growth counted, self-limited or not, at any temperature that the paper tried, unless one foreign solid stayed favoured. The figures are rev-vdW-DF2's. Its new cases are too few for a pass. Of 6 processes that grew the metal, it grew it in 3, but all of those are just old cases with one more dose. In 6 that grew an oxide or a nitride, it grew no metal, but nothing else either. For 7 precursors, its temperatures of decomposition were a mean 219 K from the published ones (42% of the absolute temperature; +162 K with its sign), or 120 K (23%; +40 K) if their carbon can become graphite, against 85 K for guessing their median. Many of the published ones are only upper bounds, and one is disputed. On the old cases, which are no test of the changes, it grew the metal in 19 of the 24 that did (RPBE in 4, and rev-vdW-DF2 in 2 if every adsorbate crowds every other), and wrongly in 3 of the 11 that didn't. It was off by 78 K (16%; +58 K) in 18 lowest reported temperatures of growth, against 47 K for guessing, and by 267 K (50%; +255 K) in 8 of decomposition, or 126 K (24%; +37 K) with graphite, against 86 K. Temperatures outside 50 to 650 °C count as those ends, and without graphite 9 of the 15 precursors didn't decompose below 650 °C. Most of the processes that grew the metal burn the ligands of Ru, Rh or Ir, and none confirms the model's growth from a chloride, or of a silicide or an aluminide. The model also missed our pass mark on published processes for Co, Cu, Ni, Pt, W and four nitrides, with no silicide or aluminide among them. They were listed beforehand, but the model was then changed after runs on closely related cycles, and a few weren't calculated. In rev-vdW-DF2 it grew the metal in 13 of 15 that did (7 if every adsorbate crowds every other, and 4 in RPBE), though two of those were only a Cu precursor's own decomposition. The count stayed at 13 until more of nitrogen's steps were added, which made it 14, but that came after these results had been seen, so the gain is no test. It grew the metal in just 2 of 12 more that had been set aside as poorer tests. It grew a conducting nitride in 2 of 10 that did, and only from 450 °C. Of 28 that gave an oxide, another nitride or nothing, it wrongly grew the conductor in 11 (4 with that crowding), and nothing in 14. With O₂ or O₃ as the only co-reactant, all 12 processes of Co, Cu, Ni and W really gave oxides, but it gave the metal in 7. It was off by a mean 122 K (23% of the absolute temperature; +89 K with its sign) in 11 lowest reported temperatures of growth, most of all on the nitrides, against 79 K for guessing their median. In 11 temperatures of decomposition, many only bounds and none on Cu or Ni, it was off by 264 K (51%; +264 K), or 135 K (26%; +84 K) with graphite, against 66 K. Those figures count as 650 °C the 2 that didn't grow below that, and the 7 that didn't decompose (1 with graphite)."], "members": [{"member": "Ti(C6H6)2", "note": "No temperature can be given in RPBE. With shared crowding, 648 K. The precursor's carbon has no sink in the model's main runs, so any that stays shuts the face, and limits the growth by assumption. A lack of deposition by the precursor alone, or a window's upper end, is therefore no sign that it's stable. In the other limit, if its carbon can also become graphite with no barrier, which may be too easy, the precursor alone first goes on depositing at 325 °C in rev-vdW-DF2. Only bare C atoms and chains become graphite, so any other fragments can jam the face, and delay that by over 100 K. Near or below the simulated amounts of C*, DFT's layers rebuild the face or react, so their saturation is unsure, and a real face may go on reacting.", "rev-vdW-DF2": 598.0, "r²SCAN+rVV10": 648.0, "optB88-vdW": 598.0}, {"member": "Ti(CH3)Cl3", "note": "With shared crowding, 498 K. Any metal from the precursor by itself grows at this compound face's rates, though it would soon cover the face, so such growth may be false. The precursor's carbon has no sink in the model's main runs, so any that stays shuts the face, and limits the growth by assumption. A lack of deposition by the precursor alone, or a window's upper end, is therefore no sign that it's stable. In the other limit, if its carbon can also become graphite with no barrier, which may be too easy, the precursor alone first goes on depositing at 175 °C in rev-vdW-DF2. Only bare C atoms and chains become graphite, so any other fragments can jam the face, and delay that by over 100 K. TiCl3 leaves as fast as its vapour pressure in the model allows at 200 °C in r²SCAN+rVV10. That rate is an upper bound, and the pressure can be several powers of ten off, so any etching, onset or end of growth there is unsure. Near or below the simulated amounts of C*, DFT's layers rebuild the face or react, so their saturation is unsure, and a real face may go on reacting.", "rev-vdW-DF2": 448.0, "optB88-vdW": 448.0}, {"member": "Ti(CH3CH(CH3)O)4", "note": "No temperature can be given in rev-vdW-DF2, r²SCAN+rVV10, optB88-vdW and RPBE. The precursor's carbon has no sink in the model's main runs, so any that stays shuts the face, and limits the growth by assumption. A lack of deposition by the precursor alone, or a window's upper end, is therefore no sign that it's stable. In the other limit, if its carbon can also become graphite with no barrier, which may be too easy, the precursor alone still stops up to 650 °C in rev-vdW-DF2. Other residues, or fragments that don't reach bare C, can still shut the face, so that is no sign of stability either. Near or below the simulated amounts of C* and O*, DFT's layers rebuild the face or react, so their saturation is unsure, and a real face may go on reacting."}, {"member": "Ti(N(CH3)2)2Cl2", "note": "No temperature can be given in RPBE. With shared crowding, 623 K. Any metal from the precursor by itself grows at this compound face's rates, though it would soon cover the face, so such growth may be false. The precursor's carbon has no sink in the model's main runs, so any that stays shuts the face, and limits the growth by assumption. A lack of deposition by the precursor alone, or a window's upper end, is therefore no sign that it's stable. In the other limit, if its carbon can also become graphite with no barrier, which may be too easy, the precursor alone first goes on depositing at 400 °C in rev-vdW-DF2. Only bare C atoms and chains become graphite, so any other fragments can jam the face, and delay that by over 100 K. Near or below the simulated amounts of C* and N*, DFT's layers rebuild the face or react, so their saturation is unsure, and a real face may go on reacting.", "rev-vdW-DF2": 673.0, "r²SCAN+rVV10": 798.0, "optB88-vdW": 648.0}, {"member": "Ti(N(CH3)2)3Cp", "note": "No temperature can be given in rev-vdW-DF2, r²SCAN+rVV10, optB88-vdW and RPBE. The precursor's carbon has no sink in the model's main runs, so any that stays shuts the face, and limits the growth by assumption. A lack of deposition by the precursor alone, or a window's upper end, is therefore no sign that it's stable. In the other limit, if its carbon can also become graphite with no barrier, which may be too easy, the precursor alone still stops up to 650 °C in rev-vdW-DF2. Other residues, or fragments that don't reach bare C, can still shut the face, so that is no sign of stability either. Near or below the simulated amounts of C* and N*, DFT's layers rebuild the face or react, so their saturation is unsure, and a real face may go on reacting."}, {"member": "Ti(N(CH3)2)4", "note": "No temperature can be given in rev-vdW-DF2, r²SCAN+rVV10, optB88-vdW and RPBE. The precursor's carbon has no sink in the model's main runs, so any that stays shuts the face, and limits the growth by assumption. A lack of deposition by the precursor alone, or a window's upper end, is therefore no sign that it's stable. In the other limit, if its carbon can also become graphite with no barrier, which may be too easy, the precursor alone still stops up to 650 °C in rev-vdW-DF2. Other residues, or fragments that don't reach bare C, can still shut the face, so that is no sign of stability either. Near or below the simulated amounts of C* and N*, DFT's layers rebuild the face or react, so their saturation is unsure, and a real face may go on reacting."}, {"member": "TiCpCl3", "note": "No temperature can be given in RPBE. With shared crowding, 723 K. The precursor's carbon has no sink in the model's main runs, so any that stays shuts the face, and limits the growth by assumption. A lack of deposition by the precursor alone, or a window's upper end, is therefore no sign that it's stable. In the other limit, if its carbon can also become graphite with no barrier, which may be too easy, the precursor alone first goes on depositing at 425 °C in rev-vdW-DF2. Only bare C atoms and chains become graphite, so any other fragments can jam the face, and delay that by over 100 K. Near or below the simulated amounts of C*, DFT's layers rebuild the face or react, so their saturation is unsure, and a real face may go on reacting.", "rev-vdW-DF2": 698.0, "r²SCAN+rVV10": 773.0, "optB88-vdW": 698.0}]}, {"quantity": "the width of the film's window of self-limited growth up to 400 °C, in K (25 for each temperature in it)", "methods_and_checks": ["Our own mean-field simulations of thermal ALD on one face of the film, every 25 °C from 50 to 650 °C, with rate constants from plane-wave DFT: rev-vdW-DF2's structures and vibrations, and each functional's single points. Doses are 10 Pa of the precursor for 2 s and 100 Pa of each co-reactant for 10 s. optB88-vdW is close kin to rev-vdW-DF2, and RPBE has no dispersion, which can give a molecule a false barrier to landing. The model has only the film's own surface and buries free carbon only where a quantity says so, so it can miss the decomposition that ends a real window. It assumes that by-products never return, so that an uphill cycle can run, that a dose of Si or B limits itself, and that just one layer of a compound film can react in a cycle, and mixes freely. It also assumes that H and a co-reactant's own species don't crowd the precursor's, though in DFT's layers they do. Many windows rest on that, so a note gives rev-vdW-DF2's value with shared crowding where it differs. Each cycle has its own list of steps, whose choice can change a carbon-bearing precursor's growth hundreds of times, and decide whether there is any. A full layer can jam, since a step's products need their whole size in it, which can give a false lack of growth. Growth can be very sensitive to those sizes: making one residue 7% smaller cut one cycle's a hundredfold, and giving fragments that differ only in H their own sizes, in place of one, moved some onsets by over 200 K, in several functionals alike. Growth counts as the film's where it's near its composition, the precursor doesn't go on depositing with its residues, and no one foreign solid stays favoured, with over one atom a nm² of its foreign elements on the face, through all the doses (in unlimited growth, the precursor's) of the last cycle, or of most of the last ones where they swing. One usually is after some dose, so a real film may be impure. Growth doesn't count as self-limited where a longer dose of the precursor, or of a co-reactant with Al or Zn, was found to raise the deposit steeply, to several layers. All four functionals put every checked deposition from a halide, a carbonyl or RuO4 too far uphill, by about half of its enthalpy's mean size, so a lack of growth, or etching, may be false even where they agree. This model missed our pass mark against published processes (70% of each outcome right, and temperatures within 50 K, better than guessing their median and 75% in order). So did an earlier version, whose cases guided its changes. It ran at its own doses, on flat faces, and is fitted to no case, but wasn't built blind to any. Growth counted, self-limited or not, at any temperature that the paper tried, unless one foreign solid stayed favoured. The figures are rev-vdW-DF2's. Its new cases are too few for a pass. Of 6 processes that grew the metal, it grew it in 3, but all of those are just old cases with one more dose. In 6 that grew an oxide or a nitride, it grew no metal, but nothing else either. For 7 precursors, its temperatures of decomposition were a mean 219 K from the published ones (42% of the absolute temperature; +162 K with its sign), or 120 K (23%; +40 K) if their carbon can become graphite, against 85 K for guessing their median. Many of the published ones are only upper bounds, and one is disputed. On the old cases, which are no test of the changes, it grew the metal in 19 of the 24 that did (RPBE in 4, and rev-vdW-DF2 in 2 if every adsorbate crowds every other), and wrongly in 3 of the 11 that didn't. It was off by 78 K (16%; +58 K) in 18 lowest reported temperatures of growth, against 47 K for guessing, and by 267 K (50%; +255 K) in 8 of decomposition, or 126 K (24%; +37 K) with graphite, against 86 K. Temperatures outside 50 to 650 °C count as those ends, and without graphite 9 of the 15 precursors didn't decompose below 650 °C. Most of the processes that grew the metal burn the ligands of Ru, Rh or Ir, and none confirms the model's growth from a chloride, or of a silicide or an aluminide. The model also missed our pass mark on published processes for Co, Cu, Ni, Pt, W and four nitrides, with no silicide or aluminide among them. They were listed beforehand, but the model was then changed after runs on closely related cycles, and a few weren't calculated. In rev-vdW-DF2 it grew the metal in 13 of 15 that did (7 if every adsorbate crowds every other, and 4 in RPBE), though two of those were only a Cu precursor's own decomposition. The count stayed at 13 until more of nitrogen's steps were added, which made it 14, but that came after these results had been seen, so the gain is no test. It grew the metal in just 2 of 12 more that had been set aside as poorer tests. It grew a conducting nitride in 2 of 10 that did, and only from 450 °C. Of 28 that gave an oxide, another nitride or nothing, it wrongly grew the conductor in 11 (4 with that crowding), and nothing in 14. With O₂ or O₃ as the only co-reactant, all 12 processes of Co, Cu, Ni and W really gave oxides, but it gave the metal in 7. It was off by a mean 122 K (23% of the absolute temperature; +89 K with its sign) in 11 lowest reported temperatures of growth, most of all on the nitrides, against 79 K for guessing their median. In 11 temperatures of decomposition, many only bounds and none on Cu or Ni, it was off by 264 K (51%; +264 K), or 135 K (26%; +84 K) with graphite, against 66 K. Those figures count as 650 °C the 2 that didn't grow below that, and the 7 that didn't decompose (1 with graphite)."], "members": [{"member": "Ti(C6H6)2", "note": "The precursor's carbon has no sink in the model's main runs, so any that stays shuts the face, and limits the growth by assumption. A lack of deposition by the precursor alone, or a window's upper end, is therefore no sign that it's stable. In the other limit, if its carbon can also become graphite with no barrier, which may be too easy, the precursor alone first goes on depositing at 325 °C in rev-vdW-DF2. Only bare C atoms and chains become graphite, so any other fragments can jam the face, and delay that by over 100 K. Near or below the simulated amounts of C* and N*, DFT's layers rebuild the face or react, so their saturation is unsure, and a real face may go on reacting.", "rev-vdW-DF2": 0.0, "r²SCAN+rVV10": 0.0, "optB88-vdW": 0.0, "RPBE": 0.0}, {"member": "Ti(CH3)Cl3", "note": "Any metal from the precursor by itself grows at this compound face's rates, though it would soon cover the face, so such growth may be false. The precursor's carbon has no sink in the model's main runs, so any that stays shuts the face, and limits the growth by assumption. A lack of deposition by the precursor alone, or a window's upper end, is therefore no sign that it's stable. In the other limit, if its carbon can also become graphite with no barrier, which may be too easy, the precursor alone first goes on depositing at 175 °C in rev-vdW-DF2. Only bare C atoms and chains become graphite, so any other fragments can jam the face, and delay that by over 100 K. TiCl3 leaves as fast as its vapour pressure in the model allows at 200 °C in r²SCAN+rVV10. That rate is an upper bound, and the pressure can be several powers of ten off, so any etching, onset or end of growth there is unsure. Near or below the simulated amounts of C* and N*, DFT's layers rebuild the face or react, so their saturation is unsure, and a real face may go on reacting.", "rev-vdW-DF2": 0.0, "r²SCAN+rVV10": 0.0, "optB88-vdW": 0.0, "RPBE": 0.0}, {"member": "Ti(CH3CH(CH3)O)4", "note": "The precursor's carbon has no sink in the model's main runs, so any that stays shuts the face, and limits the growth by assumption. A lack of deposition by the precursor alone, or a window's upper end, is therefore no sign that it's stable. In the other limit, if its carbon can also become graphite with no barrier, which may be too easy, the precursor alone still stops up to 650 °C in rev-vdW-DF2. Other residues, or fragments that don't reach bare C, can still shut the face, so that is no sign of stability either. Near or below the simulated amounts of C*, N* and O*, DFT's layers rebuild the face or react, so their saturation is unsure, and a real face may go on reacting.", "rev-vdW-DF2": 0.0, "r²SCAN+rVV10": 0.0, "optB88-vdW": 0.0, "RPBE": 0.0}, {"member": "Ti(N(CH3)2)2Cl2", "note": "Any metal from the precursor by itself grows at this compound face's rates, though it would soon cover the face, so such growth may be false. The precursor's carbon has no sink in the model's main runs, so any that stays shuts the face, and limits the growth by assumption. A lack of deposition by the precursor alone, or a window's upper end, is therefore no sign that it's stable. In the other limit, if its carbon can also become graphite with no barrier, which may be too easy, the precursor alone first goes on depositing at 400 °C in rev-vdW-DF2. Only bare C atoms and chains become graphite, so any other fragments can jam the face, and delay that by over 100 K. Near or below the simulated amounts of C* and N*, DFT's layers rebuild the face or react, so their saturation is unsure, and a real face may go on reacting.", "rev-vdW-DF2": 0.0, "r²SCAN+rVV10": 0.0, "optB88-vdW": 0.0, "RPBE": 0.0}, {"member": "Ti(N(CH3)2)3Cp", "note": "The precursor's carbon has no sink in the model's main runs, so any that stays shuts the face, and limits the growth by assumption. A lack of deposition by the precursor alone, or a window's upper end, is therefore no sign that it's stable. In the other limit, if its carbon can also become graphite with no barrier, which may be too easy, the precursor alone still stops up to 650 °C in rev-vdW-DF2. Other residues, or fragments that don't reach bare C, can still shut the face, so that is no sign of stability either. Near or below the simulated amounts of C* and N*, DFT's layers rebuild the face or react, so their saturation is unsure, and a real face may go on reacting.", "rev-vdW-DF2": 0.0, "r²SCAN+rVV10": 0.0, "optB88-vdW": 0.0, "RPBE": 0.0}, {"member": "Ti(N(CH3)2)4", "note": "The precursor's carbon has no sink in the model's main runs, so any that stays shuts the face, and limits the growth by assumption. A lack of deposition by the precursor alone, or a window's upper end, is therefore no sign that it's stable. In the other limit, if its carbon can also become graphite with no barrier, which may be too easy, the precursor alone still stops up to 650 °C in rev-vdW-DF2. Other residues, or fragments that don't reach bare C, can still shut the face, so that is no sign of stability either. Near or below the simulated amounts of C* and N*, DFT's layers rebuild the face or react, so their saturation is unsure, and a real face may go on reacting.", "rev-vdW-DF2": 0.0, "r²SCAN+rVV10": 0.0, "optB88-vdW": 0.0, "RPBE": 0.0}, {"member": "TiBr4", "note": "TiBr3 leaves as fast as its vapour pressure in the model allows at 200 °C in r²SCAN+rVV10; 200 to 225 °C in optB88-vdW. That rate is an upper bound, and the pressure can be several powers of ten off, so any etching, onset or end of growth there is unsure. At 350 to 375 °C in r²SCAN+rVV10 the cycles don't settle, but swing, and their mean is given. Such swings need the model's uniform layer, and may not be real. In rev-vdW-DF2 at 400 °C a dose converts or removes nearly all of the main solid in the one layer within reach, so with a deeper reach it might go on. Near or below the simulated amounts of C* and N*, DFT's layers rebuild the face or react, so their saturation is unsure, and a real face may go on reacting.", "rev-vdW-DF2": 0.0, "r²SCAN+rVV10": 0.0, "optB88-vdW": 0.0, "RPBE": 0.0}, {"member": "TiCl4", "note": "TiCl3 leaves as fast as its vapour pressure in the model allows at 175 to 200 °C in rev-vdW-DF2; 200 to 225 °C in r²SCAN+rVV10; 225 to 250 °C in optB88-vdW. That rate is an upper bound, and the pressure can be several powers of ten off, so any etching, onset or end of growth there is unsure. At 375 °C in r²SCAN+rVV10 the cycles don't settle, but swing, and their mean is given. Such swings need the model's uniform layer, and may not be real. In rev-vdW-DF2 at 375 to 400 °C a dose converts or removes nearly all of the main solid in the one layer within reach, so with a deeper reach it might go on. Near or below the simulated amounts of C*, Cl* and N*, DFT's layers rebuild the face or react, so their saturation is unsure, and a real face may go on reacting.", "rev-vdW-DF2": 0.0, "r²SCAN+rVV10": 0.0, "optB88-vdW": 0.0, "RPBE": 0.0}, {"member": "TiCpCl3", "note": "The precursor's carbon has no sink in the model's main runs, so any that stays shuts the face, and limits the growth by assumption. A lack of deposition by the precursor alone, or a window's upper end, is therefore no sign that it's stable. In the other limit, if its carbon can also become graphite with no barrier, which may be too easy, the precursor alone first goes on depositing at 425 °C in rev-vdW-DF2. Only bare C atoms and chains become graphite, so any other fragments can jam the face, and delay that by over 100 K. Near or below the simulated amounts of C* and N*, DFT's layers rebuild the face or react, so their saturation is unsure, and a real face may go on reacting.", "rev-vdW-DF2": 0.0, "r²SCAN+rVV10": 0.0, "optB88-vdW": 0.0, "RPBE": 0.0}, {"member": "TiF4", "note": "AlF or AlF3 or TiF3 leaves as fast as its vapour pressure in the model allows at 275 to 300 and 375 to 425 °C in rev-vdW-DF2; 375 to 450 and 500 to 575 °C in r²SCAN+rVV10; 325 to 350 and 450 to 475 °C in optB88-vdW. That rate is an upper bound, and the pressure can be several powers of ten off, so any etching, onset or end of growth there is unsure. Up to 400 °C the film is etched as TiF3 in only some functionals (225 to 400 °C in RPBE), so that may be their error. At 225 °C that gas's vapour pressure is about 1e-8 Pa in rev-vdW-DF2, 1e-12 Pa in r²SCAN+rVV10, 1e-10 Pa in optB88-vdW and 1e1 Pa in RPBE. Near or below the simulated amounts of C* and N*, DFT's layers rebuild the face or react, so their saturation is unsure, and a real face may go on reacting.", "rev-vdW-DF2": 0.0, "r²SCAN+rVV10": 0.0, "optB88-vdW": 0.0, "RPBE": 0.0}, {"member": "TiI4", "note": "TiI3 (which is assumed to be as volatile as TiBr3) leaves as fast as its vapour pressure in the model allows at 200 to 225 °C in r²SCAN+rVV10; 200 to 225 °C in optB88-vdW. That rate is an upper bound, and the pressure can be several powers of ten off, so any etching, onset or end of growth there is unsure. Near or below the simulated amounts of C* and N*, DFT's layers rebuild the face or react, so their saturation is unsure, and a real face may go on reacting.", "rev-vdW-DF2": 0.0, "r²SCAN+rVV10": 0.0, "optB88-vdW": 0.0, "RPBE": 0.0}], "agreement": {"margin": 25.0, "all methods but RPBE": {"on_each_member's_sign": {"agree": 0, "disagree": 0, "too_close_to_tell": 11}, "on_each_pair's_order": {"agree": 0, "disagree": 0, "too_close_to_tell": 55}}, "all methods": {"on_each_member's_sign": {"agree": 0, "disagree": 0, "too_close_to_tell": 11}, "on_each_pair's_order": {"agree": 0, "disagree": 0, "too_close_to_tell": 55}}, "r²SCAN+rVV10 against rev-vdW-DF2": {"on_each_member's_sign": {"agree": 0, "disagree": 0, "too_close_to_tell": 11}, "on_each_pair's_order": {"agree": 0, "disagree": 0, "too_close_to_tell": 55}, "mean_difference": 0.0, "mean_absolute_difference_as_percent_of_the_mean_size": null, "mean_absolute_difference_in_changes_between_members_as_percent_of_their_mean_size": null}, "optB88-vdW against rev-vdW-DF2": {"on_each_member's_sign": {"agree": 0, "disagree": 0, "too_close_to_tell": 11}, "on_each_pair's_order": {"agree": 0, "disagree": 0, "too_close_to_tell": 55}, "mean_difference": 0.0, "mean_absolute_difference_as_percent_of_the_mean_size": null, "mean_absolute_difference_in_changes_between_members_as_percent_of_their_mean_size": null}, "RPBE against rev-vdW-DF2": {"on_each_member's_sign": {"agree": 0, "disagree": 0, "too_close_to_tell": 11}, "on_each_pair's_order": {"agree": 0, "disagree": 0, "too_close_to_tell": 55}, "mean_difference": 0.0, "mean_absolute_difference_as_percent_of_the_mean_size": null, "mean_absolute_difference_in_changes_between_members_as_percent_of_their_mean_size": null}}}]}